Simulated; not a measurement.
{"material": "amorphous As₄₀Ge₅Te₄₉S₆", "family": "chalcogenide glasses", "design": {"Ge": 5, "As": 40, "Sb": 0, "Si": 0, "Ga": 0, "chalcogens": {"Te": 89, "S": 11}}, "nominal_atomic_percent": {"As": 40, "Ge": 5, "Te": 48.95, "S": 6.05}, "method": "One small cell of this glass, which a learned potential quenched from the melt. r²SCAN-D3 in the DFT code relaxed the atoms without spin, in a cell whose volume the potential had set, and HSE06 was run on the result. A gap lies between a cell's highest filled and lowest empty levels at Γ. The gap without tail states leaves about four orbitals per hundred atoms out of each band. The formation energy is from the elements' crystals, with no correction. The quench is many orders of magnitude faster than any real melt's, and the glass has no hydrogen or pores, so a deposited film may be denser or lighter. This composition may crystallise or unmix when it is really melted. In tests r²SCAN-D3 lowered the potential's resting cells by 20 to 75 meV/atom, so the potential's structures are approximate.", "check_against_measurements": "None of these values has been checked against measurements.", "atoms_in_the_cell": {"As": 32, "Ge": 4, "S": 5, "Te": 39}, "shows_crystalline_order": false, "formation_energy_ev_per_atom": 0.091, "r2scan_gap_ev": 0.649, "r2scan_gap_without_tail_states_ev": 1.178, "hse06_gap_ev": 0.974, "hse06_gap_without_tail_states_ev": 1.53, "relaxation": {"converged": true, "steps": 13, "energy_change_ev": -2.788, "largest_force_left_ev_per_angstrom": 0.046}, "structure_from_the_learned_potential": {"cubic_cell_side_angstrom": 13.649, "positions_angstrom": {"As": [[4.569, 8.225, 12.462], [1.348, 11.739, 11.191], [13.251, 7.331, 1.784], [2.974, 12.816, 9.595], [7.296, 11.557, 3.285], [0.855, 2.036, 9.828], [6.151, 10.812, 8.706], [3.06, 4.333, 11.929], [2.69, 6.63, 12.943], [5.701, 2.819, 1.026], [0.324, 5.872, 9.926], [6.92, 7.815, 2.252], [0.627, 10.32, 7.939], [10.678, 3.453, 4.575], [7.187, 9.169, 10.298], [1.466, 10.878, 4.177], [9.473, 11.965, 2.134], [8.653, 0.012, 0.491], [0.653, 3.943, 11.391], [11.113, 0.535, 13.575], [2.058, 3.183, 7.982], [0.366, 3.265, 3.053], [4.251, 2.29, 8.717], [12.74, 0.08, 3.474], [10.52, 9.496, 9.219], [0.548, 5.673, 3.582], [7.982, 12.372, 7.832], [13.007, 2.874, 5.329], [0.523, 7.325, 11.98], [5.48, 3.368, 5.918], [3.085, 1.355, 10.727], [13.541, 5.214, 6.005]], "Ge": [[11.066, 12.172, 12.132], [10.445, 1.24, 9.938], [3.067, 0.282, 2.813], [1.315, 13.052, 1.164]], "S": [[13.286, 5.928, 0.015], [12.999, 12.123, 1.867], [10.598, 2.104, 12.033], [5.394, 7.74, 10.393], [3.324, 12.194, 4.292]], "Te": [[11.399, 5.293, 10.043], [11.566, 3.725, 2.121], [8.176, 9.722, 5.031], [12.127, 10.073, 13.232], [2.124, 8.351, 1.754], [0.515, 1.371, 13.342], [7.2, 1.682, 4.842], [2.698, 11.354, 13.41], [9.564, 7.595, 1.776], [11.548, 3.034, 8.382], [10.127, 0.051, 3.975], [10.586, 9.357, 3.75], [5.235, 12.13, 10.752], [6.059, 13.19, 6.204], [5.919, 6.414, 0.219], [2.174, 9.221, 6.116], [9.155, 5.058, 13.494], [3.389, 6.245, 7.527], [10.837, 8.236, 11.547], [8.238, 3.377, 1.888], [2.63, 3.115, 0.586], [5.572, 7.521, 6.351], [6.214, 10.19, 1.327], [6.659, 5.471, 4.825], [3.289, 2.719, 4.342], [6.35, 2.095, 12.217], [13.21, 12.157, 5.529], [5.399, 0.224, 1.511], [3.065, 6.213, 3.323], [12.399, 8.506, 7.667], [1.864, 1.179, 6.33], [8.559, 7.911, 8.461], [11.875, 12.703, 9.713], [7.692, 4.245, 11.134], [5.141, 4.734, 9.237], [7.91, 0.943, 9.256], [8.483, 11.866, 12.227], [11.084, 5.898, 5.468], [1.966, 9.42, 10.092]]}}, "structure_relaxed_by_dft": {"cubic_cell_side_angstrom": 13.649, "positions_angstrom": {"As": [[4.627, 8.162, 12.596], [1.293, 11.774, 11.007], [13.349, 7.07, 2.066], [3.081, 12.882, 9.657], [7.306, 11.897, 3.083], [0.817, 2.066, 9.658], [6.091, 11.016, 8.818], [3.062, 4.271, 12.016], [2.743, 6.532, 13.038], [5.486, 2.75, 1.024], [0.258, 5.976, 10.096], [7.044, 8.139, 2.324], [0.484, 10.142, 7.875], [10.583, 3.346, 4.447], [7.165, 9.296, 10.259], [1.257, 10.574, 4.052], [9.545, 12.07, 2.019], [8.654, 0.062, 0.347], [0.681, 3.909, 11.32], [11.044, 0.521, 13.381], [2.04, 3.149, 7.784], [0.326, 2.774, 3.227], [4.231, 2.424, 8.658], [12.837, 0.053, 3.583], [10.506, 9.437, 9.421], [0.719, 5.238, 3.555], [7.982, 12.519, 7.978], [12.825, 2.816, 5.465], [0.609, 7.401, 12.124], [5.99, 3.623, 6.014], [3.031, 1.474, 10.656], [13.384, 5.251, 5.845]], "Ge": [[10.899, 12.182, 11.904], [10.408, 1.442, 9.811], [3.111, 13.558, 3.038], [1.483, 13.026, 1.158]], "S": [[13.246, 5.995, 0.081], [13.109, 12.19, 1.953], [10.855, 2.178, 11.885], [5.411, 7.843, 10.476], [3.365, 11.343, 3.75]], "Te": [[11.274, 5.54, 10.193], [11.66, 3.374, 2.044], [8.081, 10.175, 4.97], [12.379, 10.155, 12.67], [2.021, 8.333, 2.119], [0.685, 1.33, 13.265], [7.541, 1.654, 5.112], [2.32, 11.053, 13.296], [9.659, 7.711, 1.795], [11.08, 3.489, 8.321], [10.328, 13.297, 4.242], [10.472, 9.322, 3.985], [5.246, 12.239, 10.925], [6.1, 13.214, 6.269], [5.847, 6.551, 0.643], [1.66, 8.795, 5.95], [9.27, 4.802, 13.649], [3.72, 6.081, 7.232], [10.524, 8.293, 11.845], [8.068, 3.16, 1.93], [2.321, 3.245, 0.794], [5.844, 7.504, 6.275], [6.112, 10.332, 1.276], [7.067, 5.578, 4.565], [4.036, 3.164, 4.323], [6.317, 2.156, 12.184], [0.184, 12.558, 5.765], [5.082, 0.13, 1.063], [3.246, 5.952, 3.462], [12.179, 8.399, 7.724], [2.215, 1.346, 5.77], [8.542, 8.038, 8.398], [11.486, 12.77, 9.422], [7.47, 4.543, 11.494], [4.703, 4.862, 9.548], [7.85, 1.133, 9.286], [8.492, 11.456, 12.552], [10.885, 5.875, 5.244], [2.034, 9.495, 9.918]]}}, "run_times": ["a learned potential's quench at 0.5 K/ps in LAMMPS, 4 melts to a run, 4 runs (399 to 400 atoms): 6,869 to 7,013 s each on 4 vCPUs (AMD EPYC).", "a learned potential's quench of 6 small cells in LAMMPS (80 atoms): 196 s on 4 vCPUs (AMD EPYC).", "r²SCAN-D3 relaxation, 6 runs (79 to 81 atoms): 164 to 427 s each on 16 vCPUs (AMD EPYC).", "r²SCAN-D3 single point, 6 runs (79 to 81 atoms): 15 to 19 s each on 16 vCPUs (AMD EPYC, Intel Xeon).", "HSE06 single point, 6 runs (79 to 81 atoms): 43 to 55 s each on 16 vCPUs (AMD EPYC, Intel Xeon)."]}